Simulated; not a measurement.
{"formula": "TiNi15Si4", "space_group": "P4/mmm", "property": "orbital make-up of the electronic states", "method": {"name": "r²SCAN, with Löwdin's projections of the states", "program": "our DFT code", "known_error": "In our tests on 61 crystals, our DFT code and VASP agreed within 0.05 eV on a centre and 1 point on a share nine times in ten, but another choice of orbitals often changes a share by 10 to 60% of itself, and typically moves a centre by 0.1 eV, or by 0.3 for an early metal's d and 0.7 for a metal's p."}, "notes": ["Our DFT code projects the states on free atoms' orbitals, made orthogonal by Löwdin's method, and our own script averages over energy, so counts and shares are approximate.", "A shell's centre is the mean energy of the middle 80% of its filled states, over all its element's atoms, and its marks are the means around their 10% and 90% points. Its count includes its share of the bonds, so a formally empty shell has one too.", "Energies are from the Fermi level, and states are counted down to −12 eV, or −17 for Ti 3d and Si 3p. A shell may have gaps between its marks, so its centre is a mean and needn't be a level. Weight in a distant band can pull a mark far out, and the centre too.", "Densities of states are of both spins, and are converged to about 5%, except beside narrow peaks and in dips. Those at the Fermi level are averaged over about 0.1 eV, so beside a steep edge they take in its tail.", "The rest of the states lies in shells that aren't named, such as most elements' outer s, or in no orbital, as between the atoms. Most metals' empty p shells aren't projected on, so their neighbours' counts and shares take in part of that weight."], "values": {"filled_shells": {"Ti 3d": {"electrons_per_atom": 3.0, "centre_eV": -2.87, "lower_mark_eV": -4.8, "upper_mark_eV": -1.0}, "Ni 3d": {"electrons_per_atom": 8.9, "centre_eV": -2.17, "lower_mark_eV": -4.2, "upper_mark_eV": -0.7}, "Si 3p": {"electrons_per_atom": 3.0, "centre_eV": -5.12, "lower_mark_eV": -7.6, "upper_mark_eV": -2.3}}, "states_at_the_fermi_level_per_eV_per_atom": 0.48, "mean_states_per_eV_per_atom_in_ranges_from_the_fermi_level": {"−1.5 to 0 eV": 1.74, "−0.3 to 0 eV": 0.95, "0 to 0.3 eV": 0.23, "0 to 1.5 eV": 0.5}, "shares_at_the_fermi_level_percent": {"Ni 3d": 90, "Si 3p": 4, "Ti 3d": 1, "the rest": 5}, "states_at_the_fermi_level_per_eV_per_atom_of_its_element": {"Ti 3d": 0.13, "Ni 3d": 0.58, "Si 3p": 0.1}}, "structure": {"cell": {"a": 3.492, "c": 17.375}, "sites": [["Ti", "1a", 0, 0, 0], ["Ni", "1c", 0.5, 0.5, 0], ["Ni", "2e", 0, 0.5, 0.5], ["Ni", "2h", 0.5, 0.5, 0.2038], ["Ni", "2h", 0.5, 0.5, 0.401], ["Ni", "4i", 0, 0.5, 0.105], ["Ni", "4i", 0, 0.5, 0.3021], ["Si", "2g", 0, 0, 0.2033], ["Si", "2g", 0, 0, 0.4013]], "relaxed_in": "r²SCAN", "starting_structure": "a guess, made by putting other elements into another crystal's structure, and relaxing or resizing it with learned potentials"}, "ground_state": {"method": "r²SCAN", "program": "our DFT code", "energy_above_hull_meV_per_atom": 5, "magnetic_order": "none"}, "notes_on_the_results": {"notes": ["Within 1.5 eV of the Fermi level the density of states, per eV and atom and averaged over about 0.1 eV, is highest (3.21) at −1.30 eV. It stays above half of that from −1.78 to −0.73 eV, which reaches beyond those 1.5 eV. Within 1.5 eV of the Fermi level it is lowest (0.17) at +0.20 eV."]}, "run_times": {"this_property": ["Our DFT code, r²SCAN single point with density of states (20 atoms, 300 k-points, 1,444-point k-mesh for the density of states): 75 s on 16 vCPUs (Intel Xeon)."]}}